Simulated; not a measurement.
{"material": "amorphous Si₅₂Y₄₂Al₆ oxynitride with 12% N", "family": "silicate, aluminate and oxynitride glasses", "design": {"Al": 6, "Mg": 0, "Sr": 0, "La": 0, "Y": 42, "Sc": 0, "Ta": 0, "Ti": 0, "nitrogen": 12}, "nominal_atomic_percent": {"Si": 19.55, "Y": 15.79, "Al": 2.25, "O": 54.92, "N": 7.49}, "method": "One small cell of this glass, which a learned potential quenched from the melt. r²SCAN in the DFT code relaxed the atoms without spin, in a cell whose volume the potential had set, and HSE06 was run on the result. A gap lies between a cell's highest filled and lowest empty levels at Γ, so tail and defect states count. The formation energy is from the elements' crystals and O₂ and N₂ molecules, with no correction. The quench is many orders of magnitude faster than any real melt's, and the glass has no hydrogen or pores, so a deposited film may be denser or lighter. This composition may crystallise, unmix or lose nitrogen when it is really melted.", "check_against_measurements": "None of these values has been checked against measurements.", "atoms_in_the_cell": {"Al": 2, "N": 6, "O": 42, "Si": 15, "Y": 12}, "shows_crystalline_order": false, "formation_energy_ev_per_atom": -3.023, "r2scan_gap_ev": 4.226, "hse06_gap_ev": 5.182, "relaxation": {"converged": true, "steps": 10, "energy_change_ev": -0.116, "largest_force_left_ev_per_angstrom": 0.015}, "structure_from_the_learned_potential": {"cubic_cell_side_angstrom": 10.062, "positions_angstrom": {"Al": [[1.758, 1.759, 4.477], [3.917, 7.201, 5.465]], "N": [[4.108, 5.519, 4.659], [3.861, 9.444, 2.356], [0.99, 5.748, 7.336], [9.039, 6.487, 1.925], [3.268, 8.176, 9.697], [6.012, 0.806, 3.963]], "O": [[7.356, 8.216, 8.389], [8.947, 1.333, 7.796], [3.514, 4.584, 7.17], [5.042, 3.692, 9.967], [8.627, 6.502, 6.206], [9.825, 9.167, 6.793], [7.2, 5.999, 3.888], [3.785, 3.954, 2.173], [0.256, 5.175, 4.608], [5.32, 6.508, 9.262], [7.513, 4.691, 9.109], [6.535, 7.125, 1.692], [6.093, 0.136, 7.39], [3.8, 6.684, 1.507], [2.776, 2.264, 0.333], [6.532, 9.862, 1.497], [1.195, 0.7, 9.268], [4.957, 1.721, 1.6], [9.699, 2.972, 0.776], [1.041, 2.797, 3.179], [3.472, 1.336, 7.873], [7.267, 2.27, 9.675], [3.168, 7.704, 6.991], [5.412, 3.425, 5.949], [2.764, 5.438, 9.404], [2.931, 3.113, 5.043], [2.845, 7.992, 4.307], [6.98, 4.199, 1.586], [7.754, 3.099, 4.243], [0.084, 7.066, 9.73], [5.585, 7.674, 5.948], [8.041, 8.593, 3.333], [8.285, 0.646, 5.392], [3.21, 0.564, 4.817], [8.52, 1.077, 2.854], [1.508, 8.038, 1.702], [1.408, 0.218, 3.318], [9.031, 4.072, 6.653], [8.992, 9.656, 0.848], [0.74, 1.506, 5.857], [1.587, 3.258, 8.372], [1.17, 5.385, 1.694]], "Si": [[9.891, 5.417, 6.176], [7.548, 1.499, 4.158], [2.785, 9.482, 3.739], [6.683, 3.685, 0.063], [9.588, 0.688, 6.456], [2.305, 1.785, 8.848], [8.039, 9.749, 2.137], [0.481, 6.782, 1.234], [3.114, 8.26, 1.325], [3.984, 4.193, 5.689], [2.167, 4.795, 8.016], [3.844, 6.538, 9.869], [4.101, 2.919, 1.002], [7.761, 7.051, 2.774], [5.298, 0.414, 2.463]], "Y": [[5.347, 5.456, 2.62], [7.185, 4.711, 5.688], [7.713, 6.717, 9.856], [4.974, 8.395, 8.033], [0.663, 1.207, 1.412], [1.292, 8.025, 8.098], [7.641, 8.44, 6.095], [9.297, 3.266, 8.717], [9.202, 4.106, 2.564], [4.805, 1.299, 6.104], [2.142, 4.755, 3.49], [7.587, 0.255, 9.117]]}}, "structure_relaxed_by_dft": {"cubic_cell_side_angstrom": 10.062, "positions_angstrom": {"Al": [[1.777, 1.756, 4.489], [3.924, 7.191, 5.477]], "N": [[4.14, 5.517, 4.661], [3.831, 9.42, 2.395], [1.04, 5.775, 7.281], [9.017, 6.497, 1.865], [3.263, 8.203, 9.706], [5.98, 0.799, 3.991]], "O": [[7.35, 8.195, 8.394], [8.914, 1.404, 7.743], [3.563, 4.59, 7.173], [5.053, 3.605, 9.92], [8.663, 6.53, 6.157], [9.803, 9.214, 6.827], [7.249, 5.961, 3.871], [3.819, 3.956, 2.151], [0.265, 5.175, 4.584], [5.319, 6.491, 9.298], [7.503, 4.647, 9.061], [6.52, 7.126, 1.727], [6.116, 0.133, 7.388], [3.786, 6.672, 1.517], [2.761, 2.266, 0.346], [6.493, 9.817, 1.517], [1.104, 0.805, 9.278], [4.932, 1.689, 1.615], [9.685, 3.021, 0.802], [1.071, 2.791, 3.177], [3.435, 1.3, 7.9], [7.311, 2.232, 9.73], [3.198, 7.724, 7.001], [5.442, 3.409, 5.961], [2.747, 5.477, 9.382], [2.966, 3.106, 5.049], [2.794, 7.968, 4.35], [6.968, 4.24, 1.534], [7.75, 3.096, 4.253], [0.111, 7.051, 9.71], [5.598, 7.676, 5.946], [8.041, 8.579, 3.339], [8.273, 0.644, 5.383], [3.203, 0.528, 4.858], [8.47, 1.077, 2.836], [1.513, 8.018, 1.714], [1.387, 0.215, 3.353], [9.048, 4.108, 6.648], [8.967, 9.644, 0.854], [0.732, 1.539, 5.857], [1.602, 3.286, 8.351], [1.15, 5.368, 1.684]], "Si": [[9.917, 5.432, 6.144], [7.524, 1.493, 4.151], [2.741, 9.461, 3.778], [6.684, 3.653, 0.039], [9.584, 0.722, 6.434], [2.286, 1.814, 8.861], [8.01, 9.738, 2.134], [0.486, 6.77, 1.215], [3.105, 8.252, 1.34], [4.021, 4.184, 5.683], [2.196, 4.811, 7.991], [3.831, 6.559, 9.883], [4.108, 2.9, 0.989], [7.771, 7.046, 2.77], [5.273, 0.382, 2.488]], "Y": [[5.37, 5.454, 2.63], [7.209, 4.714, 5.709], [7.689, 6.679, 9.87], [4.996, 8.395, 8.046], [0.649, 1.257, 1.433], [1.312, 8.016, 8.076], [7.641, 8.451, 6.086], [9.327, 3.276, 8.724], [9.189, 4.162, 2.57], [4.79, 1.293, 6.137], [2.155, 4.751, 3.46], [7.648, 0.246, 9.068]]}}, "run_times": ["a learned potential's quench at 7 K/ps in LAMMPS, 4 melts to a run, 4 runs (399 atoms): 3,751 to 3,900 s each on 4 vCPUs (AMD EPYC).", "a learned potential's quench of 6 small cells in LAMMPS (80 atoms): 214 s on 4 vCPUs (AMD EPYC).", "r²SCAN relaxation, 6 runs (77 to 80 atoms): 21 to 57 s each on 16 vCPUs (AMD EPYC, Intel Xeon).", "r²SCAN single point, 6 runs (77 to 80 atoms): 7 to 15 s each on 16 vCPUs (AMD EPYC, Intel Xeon).", "HSE06 single point, 6 runs (77 to 80 atoms): 12 to 33 s each on 16 vCPUs (AMD EPYC, Intel Xeon)."]}